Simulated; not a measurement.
{"property": "wetting of a surface by a metal: the energies of its first pseudomorphic layers", "metal": "Ru", "substrate": "V(110)", "series": ["Whole layers on V(110), by the metal", "Whole layers of Ru, by the substrate"], "slab": "The slab was cut from the bulk crystal, and its lowest 2 atoms are held. Its cell has 8 atoms.", "method": "Plane-wave PAW DFT, with a dipole correction, a 18×16 k-mesh and 0.15 eV of Gaussian smearing, from which the energies are extrapolated to none. r²SCAN+rVV10 (cutoff 450 eV) chose the structures. PBEsol (420 eV), rev-vdW-DF2 (420 eV) and RPBE (420 eV) relaxed those again wherever they give a value, with no wider search. Each of these has its own lattice constant. In the DFT code each final energy had a search for lower electronic states with collinear spins, which doesn't try every magnetic order. There is no spin–orbit, zero-point or thermal term, and no vibrations were calculated. The free atom is in each method's lowest state, which needn't be the real atom's.", "search": "Each layer has one atom in the face's smallest cell. It was relaxed from each deep hollow of the best stack so far. Each method then relaxed the best again from a shifted start with no symmetry, while the other places may be saddles. The buried layer began as the first, with its atom and the substrate's top one swapped. The face's smallest cell allows nothing with a longer period, such as a slightly denser or looser layer, a dislocation, a ripple, or an alloy or antiferromagnetic order within a layer, any of which could lie lower. The clean face is unreconstructed too, which favours wetting where the real one reconstructs.", "definitions": "A layer's energy is the best stack's with it less the best without it, for each atom, over the unstrained bulk metal. If the first is negative, a whole layer is lower than large islands on this bare surface, so the metal wets it in equilibrium. If it's positive, this pseudomorphic layer alone doesn't wet.", "known_errors": "This method missed our own mark against measurements. In r²SCAN+rVV10 the first layer's sign gave the observed growth in 29 of 35 pairs, and wrongly said 'wets' in 1 and 'does not wet' in 5, while guessing that metals alone are wetted gets 29. Most of the latter misses are cobalt's. Real growth needn't be in equilibrium, and no nitride or carbide was among those pairs. On twelve of their own faces, metals' layers, which should be zero, were within 0.04 eV of it (about 1% of their cohesive energies). The smallest cell can hold a layer that isn't stable. Growing a stack layer by layer can miss a lower one. ", "doubts": ["Some of these results are doubtful; see the notes after them."], "layers'_energies_over_the_bulk_metal_eV": {"layer 1": {"r²SCAN+rVV10": -0.34, "PBEsol": -0.23, "rev-vdW-DF2": -0.24, "RPBE": -0.34}, "layer 2": {"r²SCAN+rVV10": 0.64, "PBEsol": 0.61, "rev-vdW-DF2": 0.6, "RPBE": 0.57}, "layer 3": {"r²SCAN+rVV10": 0.29, "PBEsol": 0.3, "rev-vdW-DF2": 0.29, "RPBE": 0.26}}, "agreement_on_the_sign": {"layer 1": "all 4 methods agree", "layer 2": "all 4 methods agree", "layer 3": "all 4 methods agree"}, "first_layer's_change_of_the_surface_energy_J_per_m2": {"r²SCAN+rVV10": -0.86, "PBEsol": -0.6, "rev-vdW-DF2": -0.62, "RPBE": -0.83}, "first_layer's_binding_against_free_atoms_eV": {"r²SCAN+rVV10": 7.01, "PBEsol": 8.0, "rev-vdW-DF2": 7.4, "RPBE": 6.31}, "first_layer_buried_under_the_substrate's_top_layer_over_lying_on_it_eV": {"r²SCAN+rVV10": 0.14, "PBEsol": 0.14, "rev-vdW-DF2": 0.15, "RPBE": 0.19}, "free_atom's_unpaired_electrons": {"r²SCAN+rVV10": 4.0, "PBEsol": 4.0, "rev-vdW-DF2": 4.0, "RPBE": 4.0}, "bulk_metal_cohesive_energy_eV": {"r²SCAN+rVV10": 6.67, "PBEsol": 7.77, "rev-vdW-DF2": 7.16, "RPBE": 5.98}, "in_r²SCAN+rVV10": {"surface_cell_ang": [[2.577, 0.0], [1.718, 2.429]], "bulk_metal": "hcp, with a = 2.697 Å and c = 4.253 Å", "principal_strains_of_the_layers_percent": {"against its own hcp (0001)": [10.3, -9.9], "against bcc (110) at the same volume per atom": [-0.6, -0.6]}, "clean_slab": {"work_function_eV": 4.67}, "with 1 layer": {"neighbours_beneath_from_the_first_layer_up": ["2 V at 2.46 Å and 2 V at 2.87 Å, and straight above V at a depth of 4.05 Å"], "bader_charges_from_the_first_layer_up_e": [-0.48], "Hirshfeld_moments_from_the_first_layer_up_muB": [0.0], "top_layer's_d_band_centre_within_-10_to_8_eV_of_the_Fermi_level_eV": -1.73, "work_function_eV": 4.69, "atoms_ang": ["V 0.000 0.000 2.000", "V 0.859 1.215 4.104", "V -0.001 0.000 6.199", "V 0.857 1.215 8.300", "V -0.002 0.000 10.415", "V 0.856 1.215 12.515", "V -0.004 0.000 14.605", "V 0.854 1.216 16.700", "Ru 1.713 2.430 18.653"]}, "with 2 layers": {"neighbours_beneath_from_the_first_layer_up": ["2 V at 2.53 Å and 1 V at 2.88 Å, and straight above V at a depth of 4.12 Å", "1 Ru at 2.56 Å and 2 Ru at 2.63 Å"], "bader_charges_from_the_first_layer_up_e": [-0.35, -0.07], "Hirshfeld_moments_from_the_first_layer_up_muB": [0.0, 0.01], "top_layer's_d_band_centre_within_-10_to_8_eV_of_the_Fermi_level_eV": -1.62, "work_function_eV": 5.19, "atoms_ang": ["V 0.000 0.000 2.000", "V 0.859 1.215 4.104", "V 0.001 0.000 6.200", "V 0.862 1.211 8.297", "V 0.006 -0.009 10.412", "V 0.870 1.200 12.520", "V 0.012 -0.017 14.609", "V 0.827 1.227 16.684", "Ru 1.618 2.488 18.732", "Ru 2.980 3.347 20.812"]}, "with 3 layers": {"neighbours_beneath_from_the_first_layer_up": ["2 V at 2.53 Å, 1 V at 2.92 Å and 1 V at 2.95 Å, and straight above V at a depth of 4.11 Å", "1 Ru at 2.64 Å and 2 Ru at 2.69 Å", "1 Ru at 2.53 Å and 2 Ru at 2.59 Å, and straight above Ru at a depth of 4.20 Å"], "top_layer's_other_places_over_this_one_eV": {"1 Ru at 2.57 Å, 1 Ru at 2.60 Å and 1 Ru at 2.61 Å": 0.13}, "bader_charges_from_the_first_layer_up_e": [-0.42, 0.06, -0.06], "Hirshfeld_moments_from_the_first_layer_up_muB": [0.0, 0.0, 0.0], "top_layer's_d_band_centre_within_-10_to_8_eV_of_the_Fermi_level_eV": -1.72, "work_function_eV": 5.11, "atoms_ang": ["V 0.000 0.000 2.000", "V 0.859 1.215 4.104", "V 0.000 0.000 6.198", "V 0.858 1.215 8.300", "V 0.001 -0.002 10.412", "V 0.863 1.210 12.510", "V 0.005 -0.007 14.618", "V 0.847 1.218 16.679", "Ru 1.687 2.445 18.726", "Ru 3.026 3.321 20.890", "Ru 5.975 4.879 22.924"]}, "with the buried layer": {"top_atoms_ang": ["V 0.863 1.214 12.509", "V 0.004 -0.001 14.570", "Ru 0.863 1.213 16.647", "V 1.722 2.428 18.666"]}}, "notes_on_the_results": {"doubts": ["The program questioned the state or energy of the clean slab in r²SCAN+rVV10 (unconfirmed_state).", "The clean slab is magnetic in r²SCAN+rVV10, which may be an artefact, and the energies there include whatever of that magnetism the metal quenches."]}, "run_times": ["r²SCAN+rVV10 relaxation of a bulk metal in the DFT code, 2 runs (1 to 2 atoms): 10 to 12 s each on 8 vCPUs (AMD EPYC).", "r²SCAN+rVV10 relaxation of a clean slab (8 atoms): 446 s on 16 vCPUs (AMD EPYC).", "r²SCAN+rVV10 relaxation of whole layers, with the search for lower states, in the DFT code, 9 runs (9 to 11 atoms): 533 to 1,437 s each on 8 vCPUs (AMD EPYC).", "r²SCAN+rVV10 relaxation of whole layers from a shifted start, with no symmetry, in the DFT code, 4 runs (9 to 11 atoms): 125 to 174 s each on 8 vCPUs (AMD EPYC).", "PBEsol relaxation of a bulk metal in the DFT code, 2 runs (1 to 2 atoms): 8 to 11 s each on 8 vCPUs (AMD EPYC).", "PBEsol relaxation of a clean slab (8 atoms): 26 s on 16 vCPUs (AMD EPYC).", "PBEsol relaxation of whole layers, with the search for lower states, in the DFT code, 4 runs (9 to 11 atoms): 108 to 175 s each on 8 vCPUs (AMD EPYC).", "PBEsol relaxation of whole layers from a shifted start, with no symmetry, in the DFT code, 4 runs (9 to 11 atoms): 49 to 65 s each on 8 vCPUs (AMD EPYC).", "rev-vdW-DF2 relaxation of a bulk metal in the DFT code, 2 runs (1 to 2 atoms): 9 to 11 s each on 8 vCPUs (AMD EPYC).", "rev-vdW-DF2 relaxation of a clean slab (8 atoms): 33 s on 16 vCPUs (AMD EPYC).", "rev-vdW-DF2 relaxation of whole layers, with the search for lower states, in the DFT code, 4 runs (9 to 11 atoms): 122 to 154 s each on 8 vCPUs (AMD EPYC).", "rev-vdW-DF2 relaxation of whole layers from a shifted start, with no symmetry, in the DFT code, 4 runs (9 to 11 atoms): 38 to 111 s each on 8 vCPUs (AMD EPYC).", "RPBE relaxation of a bulk metal in the DFT code, 2 runs (1 to 2 atoms): 8 to 10 s each on 8 vCPUs (AMD EPYC).", "RPBE relaxation of a clean slab (8 atoms): 33 s on 16 vCPUs (AMD EPYC).", "RPBE relaxation of whole layers, with the search for lower states, in the DFT code, 4 runs (9 to 11 atoms): 132 to 282 s each on 8 vCPUs (AMD EPYC).", "RPBE relaxation of whole layers from a shifted start, with no symmetry, in the DFT code, 4 runs (9 to 11 atoms): 33 to 69 s each on 8 vCPUs (AMD EPYC).", "r²SCAN+rVV10 single point of a clean slab, with the search for lower states, in the DFT code (8 atoms): 440 s on 16 vCPUs (AMD EPYC).", "r²SCAN+rVV10 states of a free atom in the DFT code (1 atoms): 40 s on 8 vCPUs (AMD EPYC).", "PBEsol single point of a clean slab, with the search for lower states, in the DFT code (8 atoms): 38 s on 16 vCPUs (AMD EPYC).", "PBEsol states of a free atom in the DFT code (1 atoms): 14 s on 8 vCPUs (AMD EPYC).", "rev-vdW-DF2 single point of a clean slab, with the search for lower states, in the DFT code (8 atoms): 41 s on 16 vCPUs (AMD EPYC).", "rev-vdW-DF2 states of a free atom in the DFT code (1 atoms): 24 s on 8 vCPUs (AMD EPYC).", "RPBE single point of a clean slab, with the search for lower states, in the DFT code (8 atoms): 55 s on 16 vCPUs (AMD EPYC).", "RPBE states of a free atom in the DFT code (1 atoms): 16 s on 8 vCPUs (AMD EPYC)."]}